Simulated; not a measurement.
{"formula": "Rb2NbBr6", "space_group": "I4/mmm", "property": "magnetic ground state among collinear orders", "method": {"name": "r²SCAN+rVV10", "program": "dft", "known_error": "On insulators without a U in our tests, it told rightly whether a magnet has a net moment or is an antiferromagnet in 124 of 135, missed measured ordered moments by 0.4 μB on average, and gave an order to 9 of 22 that really have none. Its competing phases and elements may have used any of our builds. Put on one zero, their energies agreed within 0.13 meV per atom in nine of ten, but about one magnetic run in fifty ended in another state."}, "notes": ["The moments are spins alone, and a site's is that within a sphere whose radius is about 0.4 of its atom's shortest bond. That holds only a third to three quarters of a 4d or 5d ion's spin.", "Without a U, the gap in r²SCAN+rVV10 of a compound with moments on an open d shell can be several times too narrow."], "caution": "Some of these results are doubtful; see the notes after them.", "values": {"magnetic_order": "antiferromagnetic", "kind_of_order_is_decided_in_this_method": true, "net_moment_μB_per_formula_unit": 0.0, "site_moments_μB": {"Nb": [0.68, -0.68]}, "list_of_orders": [{"order": "the ground state's order (spins opposed in half of the Nb–Nb pairs at 7.34 Å)", "energy_meV_per_magnetic_atom": -5.3}, {"order": "parallel spins", "energy_meV_per_magnetic_atom": 0}, {"order": "spins opposed in all of the Nb–Nb pairs at 7.34 Å", "energy_meV_per_magnetic_atom": 0.3}, {"order": "no moments", "energy_meV_per_magnetic_atom": 344}]}, "structure": {"cell": {"a": 7.628, "c": 9.951}, "sites": [["Rb", "4d", 0, 0.5, 0.25], ["Nb", "2a", 0, 0, 0], ["Br", "4e", 0, 0, 0.2544], ["Br", "8h", 0.2412, 0.2412, 0]], "relaxed_in": "r²SCAN+rVV10", "starting_structure": "a guess, made by putting other elements into another crystal's structure, and relaxing or resizing it with learned potentials"}, "ground_state": {"method": "r²SCAN+rVV10", "program": "dft", "energy_above_hull_meV_per_atom": 0}, "notes_on_the_results": {"notes": ["By their coarse meshes of k-points, the list's energies can be several meV off.", "Spins are opposed in half of the Nb–Nb pairs at 7.34 Å and in all at 7.63 Å. The spins form alternating (110) layers, 5.4 Å apart. With its spins parallel, the net moment is 1.00 μB per formula unit, which counts the spin outside the spheres too.", "This is the lowest state found from four collinear starts. The list's distances and energies, per Nb, are from rougher runs with fewer k-points, on the structure relaxed from parallel spins. With the full k-points, and relaxed only where that promised a gain, this state lies 5.3 meV per Nb below parallel spins. Relaxing this order promised next to no gain, so its structure is the one to which the parallel start relaxed. In the list, the state at +344 is a metal."]}}